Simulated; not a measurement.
{"formula": "La5Ir2In", "space_group": "I4/mcm", "property": "plasma frequency and Fermi velocity", "method": {"name": "r²SCAN", "program": "The DFT code and BoltzTraP2 26.3.1", "known_error": "In our tests on 28 metals, its plasma frequencies missed the measured ones by 13% in the median and were mostly too high, most of all in the magnets Fe and FeSn, at 1.7 and 2.6 times the measured."}, "notes": ["BoltzTraP2 interpolated the bands from 301 irreducible k-points. The sums over the Fermi surface are at 300 K, without spin–orbit coupling. The plasma frequency is Drude's, unscreened. All electrons are taken to have one mean free path λ, which isn't calculated. Correlations that make electrons heavier are left out.", "These are the figures of the magnetic order that is given, and can change much with that order."], "caution": "The crystal's structure or ground state is in some doubt; see the notes after the results.", "structure": {"cell": {"a": 8.115, "c": 14.409}, "sites": [["La", "4c", 0, 0, 0], ["La", "16l", 0.1615, 0.6615, 0.1303], ["Ir", "8h", 0.3604, 0.8604, 0], ["In", "4a", 0, 0, 0.25]], "relaxed_in": "r²SCAN", "starting_structure": "a guess, made by putting other elements into another crystal's structure, and relaxing or resizing it with learned potentials"}, "values": {"plasma_frequency_eV": 2.41, "rms_fermi_velocity_1e5_m_per_s": 2.58, "resistivity_times_mean_free_path_1e-16_ohm_m2": 24.6, "lowest_plasma_frequency_eV": 1.9, "highest_plasma_frequency_eV": 2.62, "resistivity_times_mean_free_path_along_best_axis_1e-16_ohm_m2": 21.2, "resistivity_times_mean_free_path_along_worst_axis_1e-16_ohm_m2": 36.2, "spin_polarisation_of_current_percent": 4}, "ground_state": {"method": "r²SCAN", "program": "dft", "energy_above_hull_meV_per_atom": 0, "magnetic_order": "ferromagnetic"}, "notes_on_the_results": {"notes": ["The plasma frequency is 2.62 eV in the ab plane and 1.90 along c, with a root mean square of 2.41.", "The resistivity times λ is 21.2 × 10⁻¹⁶ Ω m² in the ab plane and 36.2 along c, with a harmonic mean of 24.6.", "The mean plasma frequency is 1.73 eV for the majority spin and 1.67 eV for the minority spin, which add in squares. In these sums the two spins have 0.48 and 0.51 states per eV and atom, with root-mean-square velocities of 2.68 and 2.49 × 10⁵ m/s. With one relaxation time, the current's spin polarisation is 4%, in favour of the majority spin.", "The remaining notes are on the crystal's structure and ground state.", "DFT often gives a metal weak moments that the real one lacks, so this one's may not be real."]}, "run_times": {"this_property": ["r²SCAN single point with band energies, 7 runs (16 atoms, 200 k-points, spin-polarised): from 62 s (bands at 50 k-points) to 3.7 min (bands at 320 k-points) on 16 vCPUs (AMD EPYC), summing to 15 min.", "BoltzTraP2, band interpolation and Boltzmann transport, 4 runs (16 atoms): from 3 s (18 bands, 27 irreducible k-points) to 5 s (19 bands, 301 irreducible k-points) on 4 vCPUs (AMD EPYC), summing to 14 s.", "Together these used 4.0 vCPU-hours."]}}